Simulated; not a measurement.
{"material": "Pm-3m ThTe(110) on P4mm BaTiO₃(100)", "family": "metals on semiconductors and insulators", "design": {"substrate": "BaTiO3", "film": "ThTe", "fit": 1}, "method": "One abrupt interface between two stoichiometric slabs in vacuum, at 0 K, with the film strained to the substrate. Indices are on the axes of each space group's standard setting. Each crystal was relaxed beforehand in r²SCAN+rVV10 in VASP. The learned potential PET-MAD ranked its faces and endings, and with D3 chose the arrangement, and but for magnetic metals and some other magnets set the film's thinning and inner displacements and each slab's far face, which DFT holds as they are. r²SCAN+rVV10 in our DFT code (PAW, 480 eV, dipole correction) relaxed up to 6 Å on each side of the interface, and the same atoms of each slab alone, for up to three pairs of endings. The values are those of the pair with the highest work of separation less the cost of its two cuts, which is the potential's less what the bare slabs gain in DFT. Band edges are those of the unstrained bulk crystals in HSE06, plus any spin–orbit shift from r²SCAN in VASP, lined up by the atoms' potentials in each slab's middle, and followed to the interface along any field there.", "check_against_measurements": {"summary": "The barriers were compared with published measurements on 249 pairs, whatever face was measured and with a pair's two barriers related by its measured gap, and were 0.45 eV off for electrons and 0.53 for holes (root mean square), with the largest misses on wide gaps. Their differences between two substrates under one metal beat predicting none, though for electrons only narrowly without the gaps of over 5 eV, but those between two metals on one substrate didn't: they were 0.44 eV off against 0.38, though 70% of those measured at 0.2 eV or more had the right sign. The works were compared with those of 62 pairs, mostly from liquid drops on ceramics or glass and then raised by 28% (the median by which the solid metals' calculated surface energies exceed their liquids' measured surface tensions), and were 0.76 J/m² too high on average, most of all on nitrides, SiC and diamond, and their differences were worse than predicting none (1.04 against 0.54 J/m²). The dipole is unchecked. Where two metals' barriers were calculated to differ by 0.65 eV or more, the measured difference was typically a third of that, so a ranking of metals is the calculation's, and may not hold in real contacts. The 25 electron barriers that were calculated at 0.6 eV or less, with 1.5 eV or more for holes, were 0.5 eV too low on average. About a fifth of the library was added after this comparison: most of its magnets, ordered alloys and semimetals, every crystal of over 24 atoms, and those with Pr, Nd or a noble gas. Eleven electron barriers with those metals, seven of them Cr's, were then 0.77 eV off, or 0.43 without Cr on BN, which was 2.2 eV too low. Three more were stopped unfinished.", "properties": {"electron barrier": {"bar": "missed, with an error in a change of substrate of 0.63 eV, against a bar of 0.40 and 1.31 for predicting no change", "least_change_taken_as_resolved": "0.65 eV"}, "hole barrier": {"bar": "missed, with an error in a change of substrate of 0.80 eV, against a bar of 0.40 and 1.71 for predicting no change", "least_change_taken_as_resolved": "0.8 eV"}}, "failed": {"a barrier's change between two metals on one substrate": "an error of 0.44 eV, against a bar of 0.40 and 0.38 for predicting no change", "work of separation": "an error in a change of 1.04 J/m², against a bar of 0.45 and 0.54 for predicting no change"}}, "known_limit": "Against measurements of liquid metals on crystals with a gap, this method's works of separation did worse than predicting no change. They are those of ideal, clean faces, and can be many times the measured ones, above all on diamond, SiC and nitrides.", "warnings": ["Nothing tests how far the two crystals would react in time, or whether this interface could be grown. Other faces, endings or oxygen contents can give very different values."], "caution": "Some of these results are doubtful; see the notes after them.", "substrate": {"formula": "BaTiO3", "space_group": "P4mm", "lattice_lengths_A": [3.976, 3.976, 4.038], "face": "(100)", "cells_in_the_ending": 1, "outer_planes_before_relaxing": "TiO₂, BaO at 2.0 Å", "on_the_relaxed_bare_face": "each element's outermost atom lies at a depth of 0.0 Å for O, 0.1 Å for Ti and 1.9 Å for Ba", "hse06_gap_eV": 3.28, "r2scan_rvv10_gap_without_spin_orbit_coupling_eV": 2.21, "spin_orbit_coupling_included": true, "bare_ionisation_energy_eV": 7.45, "bare_electron_affinity_eV": 4.17}, "film": {"formula": "ThTe", "space_group": "Pm-3m", "lattice_lengths_A": [3.852, 3.852, 3.852], "face": "(110)", "cells_in_the_ending": 1, "outer_planes_before_relaxing": "ThTe, ThTe at 2.7 Å", "on_the_relaxed_bare_face": "each element's outermost atom lies at a depth of 0.0 Å for Te and 0.3 Å for Th", "note": "The lattice lengths are the unstrained crystal's, and the bare levels the strained film's.", "bare_work_function_eV": 2.64}, "fit": "3 cells of ThTe(110) on 4 of BaTiO₃(100), with [001] along [010], in 64.2 Å² and 130 atoms; the film is strained by +3.2% and −1.2% in the plane and −0.9% along its normal", "values": {"electron_barrier_eV": -0.05, "hole_barrier_eV": 3.34, "work_of_separation_J_per_m2": 2.36, "shortest_distance_across_A": 2.26, "interface_dipole_eV": -1.47}, "standard_errors": {"electron_barrier_eV": 0.2, "hole_barrier_eV": 0.2, "interface_dipole_eV": 0.2}, "definitions": {"electron_barrier_eV": "The substrate's conduction edge less the Fermi level.", "hole_barrier_eV": "The Fermi level less the substrate's valence edge.", "work_of_separation_J_per_m2": "The energy to part the interface into two relaxed slabs, with the film still strained.", "shortest_distance_across_A": "The shortest distance between an atom of the substrate and one of the film.", "interface_dipole_eV": "How far joining raises the film's levels against the substrate's, from where a common vacuum level puts them.", "standard_errors": "Rough allowances for tied endings, a field in a slab, charge in r²SCAN's bands or a semimetal's gap on the k-mesh. They aren't statistical, and leave out the method's own error."}, "search": ["the learned potential PET-MAD, with D3's dispersion, relaxed 32 placings of 2 pairs of endings, and has a work of separation of 2.55 J/m² for this one", "BaTiO₃ ends, before relaxing and in one cell of its face, in TiO₂, BaO at 2.0 Å", "ThTe ends, before relaxing and in one cell of its face, in ThTe, ThTe at 2.7 Å"], "other_endings": ["in the same DFT with BaTiO₃ ending in BaO, TiO₂ at 2.0 Å, which ranks 1.09 J/m² behind: electron barrier 0.06 eV, hole barrier 3.23 eV, dipole +2.03 eV and work of separation 1.26 J/m², with a bare ionisation energy of 3.83 eV for BaTiO₃ and Th–O nearest across (its joined cell's furthest atom, of O, moved 1.19 Å; less sure, for charge in r²SCAN's own bands and the start of a reaction or of mixing)"], "bonding": "shortest distance across 2.26 Å (Th–O, the film's atom first); contacts within 1.17 times their covalent radii and 0.7 Å of both atoms' shortest: Th–O 18.7 per nm² at 2.26–2.61 Å, Te–Ti 4.7 per nm² at 3.11–3.18 Å", "structure": {"cell_A": [[3.976, 0.0, 0.0], [0.0, 16.152, 0.0], [0.0, 0.0, 46.08]], "symbols": "Ba O Ti O O Ba O Ti O O Ba O Ti O O Ba O Ti O O Ba O Ti O O Ba O Ti O O Ba O Ti O O Ba O Ti O O Ba O Ti O O Ba O Ti O O Ba O Ti O O Ba O Ti O O Ba O Ti O O Ba O Ti O O Ba O Ti O O Ba O Ti O O Ba O Ti O O Ba O Ti O O Ba O Ti O O Ba O Ti O O Th Te Th Te Th Te Th Te Th Te Th Te Th Te Th Te Th Te Th Te Th Te Th Te Th Te Th Te Th Te", "substrate_atoms": 100, "positions_from_the_learned_potential_A": [[0.01, 0.02, 7.14], [1.98, 1.97, 7.1], [2.0, 2.07, 8.99], [1.99, 3.97, 9.0], [3.97, 1.98, 9.01], [0.0, 0.01, 11.05], [1.99, 1.97, 11.04], [1.99, 2.09, 13.01], [1.99, 3.95, 13.01], [0.0, 1.97, 13.01], [0.0, 0.01, 15.0], [1.99, 1.97, 15.0], [1.99, 2.09, 16.98], [1.99, 3.95, 16.98], [0.0, 1.97, 16.98], [0.0, 0.01, 18.97], [1.99, 1.97, 18.97], [1.99, 1.98, 20.88], [1.99, 4.04, 20.98], [0.0, 2.01, 20.99], [0.0, 16.1, 22.87], [1.99, 2.05, 23.0], [1.99, 1.81, 24.82], [1.99, 3.98, 25.08], [0.0, 2.02, 25.15], [0.01, 4.06, 7.14], [1.98, 6.01, 7.1], [2.0, 6.11, 8.99], [1.99, 8.01, 9.0], [3.97, 6.02, 9.01], [0.0, 4.05, 11.05], [1.99, 6.01, 11.04], [1.99, 6.13, 13.01], [1.99, 7.99, 13.01], [0.0, 6.01, 13.01], [0.0, 4.05, 15.0], [1.99, 6.01, 15.0], [1.99, 6.13, 16.98], [1.99, 7.99, 16.98], [0.0, 6.01, 16.98], [0.0, 4.05, 18.97], [1.99, 6.01, 18.97], [1.98, 6.04, 20.89], [1.99, 8.08, 21.01], [0.01, 6.06, 21.01], [0.0, 4.01, 22.81], [1.99, 6.06, 23.06], [1.99, 6.04, 24.92], [1.99, 8.07, 25.23], [0.0, 6.04, 25.2], [0.01, 8.1, 7.14], [1.98, 10.04, 7.1], [2.0, 10.15, 8.99], [1.99, 12.04, 9.0], [3.97, 10.06, 9.01], [0.0, 8.09, 11.05], [1.99, 10.05, 11.04], [1.99, 10.16, 13.01], [1.99, 12.03, 13.01], [0.0, 10.05, 13.01], [0.0, 8.09, 15.0], [1.99, 10.05, 15.0], [1.99, 10.16, 16.98], [1.99, 12.03, 16.98], [0.0, 10.05, 16.98], [0.0, 8.09, 18.97], [1.99, 10.05, 18.97], [1.99, 10.08, 20.87], [1.99, 12.07, 21.0], [0.0, 10.07, 21.03], [0.0, 8.07, 22.86], [1.99, 10.09, 23.16], [1.99, 10.1, 24.99], [1.99, 12.11, 25.34], [0.0, 10.13, 25.32], [0.01, 12.13, 7.14], [1.98, 14.08, 7.1], [2.0, 14.19, 8.99], [1.99, 16.08, 9.0], [3.97, 14.09, 9.01], [0.0, 12.13, 11.05], [1.99, 14.09, 11.04], [1.99, 14.2, 13.01], [1.99, 16.07, 13.01], [0.0, 14.09, 13.01], [0.0, 12.13, 15.0], [1.99, 14.09, 15.0], [1.99, 14.2, 16.98], [1.99, 16.07, 16.98], [0.0, 14.09, 16.98], [0.0, 12.13, 18.97], [1.99, 14.09, 18.97], [1.98, 14.1, 20.91], [1.99, 16.14, 20.98], [0.0, 14.1, 20.99], [3.98, 12.12, 22.89], [1.99, 14.06, 23.01], [1.99, 14.26, 24.92], [1.99, 16.13, 24.86], [0.0, 13.97, 25.07], [3.97, 7.36, 38.63], [1.99, 4.67, 38.98], [0.01, 4.66, 36.17], [2.0, 7.35, 36.13], [0.01, 7.35, 33.47], [2.0, 4.66, 33.47], [0.01, 4.74, 30.71], [2.0, 7.41, 31.03], [0.01, 8.04, 26.73], [2.0, 5.75, 28.12], [3.97, 1.98, 38.63], [1.99, 15.43, 38.98], [0.01, 15.43, 36.17], [2.0, 1.97, 36.13], [0.01, 1.97, 33.47], [2.0, 15.43, 33.47], [0.01, 15.29, 30.63], [2.0, 1.92, 30.8], [0.0, 3.92, 26.43], [1.99, 14.6, 27.96], [3.97, 12.74, 38.63], [1.99, 10.05, 38.98], [0.01, 10.05, 36.17], [2.0, 12.74, 36.13], [0.01, 12.73, 33.47], [2.0, 10.04, 33.47], [0.01, 10.04, 30.81], [2.0, 12.68, 31.0], [0.0, 12.31, 26.73], [2.0, 10.12, 28.21]], "relaxed_positions_A": [[0.01, 0.02, 7.14], [1.98, 1.97, 7.1], [2.0, 2.07, 8.99], [1.99, 3.97, 9.0], [3.97, 1.98, 9.01], [0.0, 0.01, 11.05], [1.99, 1.97, 11.04], [1.99, 2.09, 13.01], [1.99, 3.95, 13.01], [0.0, 1.97, 13.01], [0.0, 0.01, 15.0], [1.99, 1.97, 15.0], [1.99, 2.09, 16.98], [1.99, 3.95, 16.98], [0.0, 1.97, 16.98], [0.0, 0.01, 18.97], [1.99, 1.97, 18.97], [1.99, 2.0, 20.91], [1.99, 4.06, 20.97], [-0.0, 2.01, 20.99], [-0.0, 16.13, 22.85], [1.99, 2.07, 22.98], [1.99, 1.84, 24.87], [1.99, 3.95, 25.02], [-0.0, 1.94, 25.14], [0.01, 4.06, 7.14], [1.98, 6.01, 7.1], [2.0, 6.11, 8.99], [1.99, 8.01, 9.0], [3.97, 6.02, 9.01], [0.0, 4.05, 11.05], [1.99, 6.01, 11.04], [1.99, 6.13, 13.01], [1.99, 7.99, 13.01], [0.0, 6.01, 13.01], [0.0, 4.05, 15.0], [1.99, 6.01, 15.0], [1.99, 6.13, 16.98], [1.99, 7.99, 16.98], [0.0, 6.01, 16.98], [0.0, 4.05, 18.97], [1.99, 6.01, 18.97], [1.99, 6.03, 20.89], [1.99, 8.09, 21.04], [-0.0, 6.07, 21.05], [-0.0, 3.99, 22.82], [1.99, 6.1, 23.17], [1.99, 5.9, 24.99], [1.99, 8.04, 25.48], [-0.0, 5.96, 25.41], [0.01, 8.1, 7.14], [1.98, 10.04, 7.1], [2.0, 10.15, 8.99], [1.99, 12.04, 9.0], [3.97, 10.06, 9.01], [0.0, 8.09, 11.05], [1.99, 10.05, 11.04], [1.99, 10.16, 13.01], [1.99, 12.03, 13.01], [0.0, 10.05, 13.01], [0.0, 8.09, 15.0], [1.99, 10.05, 15.0], [1.99, 10.16, 16.98], [1.99, 12.03, 16.98], [0.0, 10.05, 16.98], [0.0, 8.09, 18.97], [1.99, 10.05, 18.97], [1.99, 10.08, 20.85], [1.99, 12.04, 21.01], [-0.0, 10.06, 21.06], [-0.0, 8.06, 22.87], [1.99, 10.09, 23.34], [1.99, 10.13, 25.13], [1.99, 12.2, 25.54], [-0.0, 10.15, 25.56], [0.01, 12.13, 7.14], [1.98, 14.08, 7.1], [2.0, 14.19, 8.99], [1.99, 16.08, 9.0], [3.97, 14.09, 9.01], [0.0, 12.13, 11.05], [1.99, 14.09, 11.04], [1.99, 14.2, 13.01], [1.99, 16.07, 13.01], [0.0, 14.09, 13.01], [0.0, 12.13, 15.0], [1.99, 14.09, 15.0], [1.99, 14.2, 16.98], [1.99, 16.07, 16.98], [0.0, 14.09, 16.98], [0.0, 12.13, 18.97], [1.99, 14.09, 18.97], [1.99, 14.13, 20.9], [1.99, 16.1, 20.98], [-0.0, 14.08, 21.0], [3.98, 12.12, 22.87], [1.99, 14.01, 23.04], [1.99, 14.29, 24.88], [1.99, 16.09, 24.79], [-0.0, 13.94, 25.08], [3.96, 7.48, 38.65], [1.98, 4.79, 39.01], [-0.01, 4.79, 36.2], [1.98, 7.48, 36.15], [-0.0, 7.47, 33.5], [1.99, 4.78, 33.5], [-0.0, 4.9, 30.72], [1.99, 7.55, 31.03], [-0.0, 7.99, 26.8], [1.99, 5.64, 28.17], [3.96, 2.1, 38.65], [1.98, 15.56, 39.01], [-0.01, 15.55, 36.2], [1.98, 2.09, 36.15], [-0.0, 2.09, 33.5], [1.99, 15.55, 33.5], [-0.0, 15.41, 30.61], [1.99, 2.09, 30.78], [-0.0, 3.7, 26.56], [1.99, 14.78, 27.95], [3.96, 12.87, 38.65], [1.98, 10.17, 39.01], [-0.01, 10.17, 36.2], [1.98, 12.86, 36.15], [-0.0, 12.86, 33.5], [1.99, 10.16, 33.5], [-0.0, 10.16, 30.82], [1.99, 12.81, 31.0], [-0.0, 12.43, 26.83], [1.99, 10.16, 28.29]], "largest_force_eV_per_A": 0.069}, "notes_on_the_results": {"warnings": ["The Fermi level has reached r²SCAN's own conduction band, whose carriers hold it back, so the barriers are less sure. The edges are read just behind the relaxed atoms.", "A negative barrier's size isn't reliable, since the edges were corrected after the charge had settled, and the k-mesh misses the band's extremum. It means that there is little or no barrier, and that the other is about the gap.", "The joined cell has rearranged, moving an atom of Th in ThTe by 2.2 Å, and another search could end elsewhere.", "The crystals have begun to react or mix, and the values include that. These atoms have lost at least half of their shortest bonds to their own crystal, and are bonded to the other: 1 Th of ThTe (from Te to O)."]}, "run_times": ["structure search with the learned potential PET-MAD and D3 (130 atoms): 374 s on 16 vCPUs (AMD EPYC).", "r²SCAN+rVV10 potentials and edges of a bulk crystal in our DFT code (5 atoms): 7 s on 16 vCPUs (Intel Xeon).", "HSE06 band edges of a bulk crystal in our DFT code (5 atoms): 14 s on 16 vCPUs (Intel Xeon).", "r²SCAN+rVV10 relaxation of a slab in our DFT code, 5 runs (30 to 130 atoms): 54 to 1,479 s each on 16 vCPUs (AMD EPYC, Intel Xeon).", "r²SCAN+rVV10 single point of a slab in our DFT code, 5 runs (30 to 130 atoms): 72 to 655 s each on 16 vCPUs (Intel Xeon)."]}